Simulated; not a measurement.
{"property": "binding of a point defect to a dislocation", "host": "Mo", "host_structure": "bcc", "dislocation": "1/2⟨111⟩ screw dislocation", "burgers_vector": "1/2⟨111⟩, 2.71 Å long", "line": "⟨111⟩", "defect": "Mg in place of Mo", "series": ["Substitutes for Mo, and its vacancy, at the 1/2⟨111⟩ screw dislocation in Mo, by defect", "Mg in place of Mo at the dislocations of Mo, by dislocation", "Substitutional Mg at the 1/2⟨111⟩ screw dislocation in bcc elements, by host"], "definition": "The defect's energy in the perfect crystal less that at its best place found at the core, each over the same cell without it, so that a positive value means attraction. The defect is defined by the atoms added and removed, and may take any shape.", "cell": "A periodic cell of 693 atoms, 8.1 Å long along the line, has two straight dislocations of opposite sign. Each lies 24 Å from the nearest other, and the cell was strained to cancel its mean normal stresses across the line, which leaves shear stresses of up to 0.2 GPa. One dislocation takes the defect.", "method": "Plane-wave PAW DFT in our DFT code, at 0 K, with no vibrations or spin–orbit coupling. Every run has a cutoff of 330 eV (the middle of its fade, and below the program's default for many elements) and Gaussian smearing of 0.25 eV. PBEsol relaxed the structures, at its own lattice. The values in r²SCAN and RPBE are single points on those, scaled to each one's own volume. Each supercell's energy follows our DFT code's search for lower electronic states, magnetic ones included. The reference is a perfect supercell of 216 atoms with the same length along the line. Forces are under 0.02 eV/Å, with the atoms over 11 Å across the line from the defect held, on a 1×1×2 k-mesh that is shifted by a quarter step. Half-shifted meshes of 2×2×6 and 3×3×8 in the two cells, run from the same moments with no new search, change PBEsol's binding by +0.13 eV, which is added to each method's value. They also decide between places within 0.08 eV.", "search": "At the core the learned potential PET-MAD made 23 relaxations, from unlike sites and from random leaps. DFT relaxed 4 structures: the lowest of those and some sites picked for their strain or bonding. The perfect crystal was searched likewise, with 1 in DFT.", "known_errors": "This kind of calculation narrowly missed its check against measurements. r²SCAN gave 9 of 13 bindings within a factor of 1.5 (median error 18%), while H in Al, N in Fe, O in Ta and Ag in Al were 36 to 70% too weak. Differences between like cases had 13 of 16 signs right, but a median error of 53%, where 50% was allowed. That covers only the hosts Al, Fe, Ni, Cu, Ag, Ta and W. In a test with embedded-atom potentials, this cell bound a vacancy 0% more strongly in W and 6% more strongly in Fe than a cell over twice as wide. In 5 DFT repeats, a line at least half as long again changed the binding by 0.015 eV (3%) on average. In 11 random cases, a search twice as wide and from another seed changed none by over 0.03 eV (3%). On nine bindings in Al, Cu, Mo and W, eight of them in smaller cells, r²SCAN in VASP differed by 0.012 eV (2%) on average, and by at most 0.035 eV (9%). On 27 in Al, Nb and Ta it differed by 0.029 eV (4%) on average, and most for Fe, whose moments differed too: by 0.12 eV (14%) in Ta, and by 0.23 eV in Nb, where our DFT code found no binding. In 58 tests of r²SCAN, PBEsol and RPBE on small cells, these settings gave forces within 0.5% of those at 600 eV with the default cores.", "binding_energy_eV": {"PBEsol": 0.36, "r²SCAN": 0.44, "RPBE": 0.39}, "agreement": "All find attraction. They span 0.08 eV, or 20% of their mean size.", "by_place": {"about": "PBEsol's binding at each unlike place that it relaxed, on the relaxations' mesh, plus the finer meshes' change of the best place's binding. So the other rows can be 0.1 eV off.", "columns": ["x from the core's middle (Å)", "y", "the clean site's volume (% over the crystal's)", "nearest atoms", "binding (eV)"], "rows": [[0.0, 1.6, 3.3, "12 Mo at 2.68–3.18 Å", 0.36], [0.0, -3.0, 1.6, "12 Mo at 2.70–3.15 Å", 0.19], [0.0, 10.4, -0.2, "14 Mo at 2.72–3.19 Å", 0.12], [-12.9, -11.8, 0.1, "14 Mo at 2.76–3.11 Å", 0.09, "between the dislocations"]]}, "structures_in_PBEsol": {"about": "Of the main states. Atoms are given in Å from the guest, with z along the line, and at the core y normal to {110}. The crystal's nearest neighbours are 2.71 Å apart. A Löwdin charge depends on its basis, and suits only a comparison of the two places.", "clean_core": {"atoms_unlike_the_crystal's_by_common_neighbour_analysis_in_2.71_ang_of_line": {"other": 3}}, "at_the_core": {"ang_from_the_core's_middle": 1.6, "clean_site's_Voronoi_volume_percent_over_the_crystal's": 3.3, "nearest_atoms": "12 Mo at 2.68–3.18 Å", "ang_off_its_site": 0.01, "host_atoms_that_moved_over_0.3_bonds": 0, "Lowdin_charge_e": 1.14, "moment_added_to_the_cell_muB": 0.0, "atoms": ["Mg 0.00 0.00 0.00", "Mo -2.64 -0.02 -0.43", "Mo 2.64 -0.02 0.42", "Mo -1.32 -2.26 -0.92", "Mo 1.33 -2.27 0.92", "Mo -0.04 0.00 2.79", "Mo 0.05 0.00 -2.79", "Mo -1.31 2.23 1.08", "Mo 1.32 2.23 -1.08", "Mo -1.26 2.19 -1.63", "Mo 1.26 2.19 1.63", "Mo -1.31 -2.27 1.79", "Mo 1.31 -2.27 -1.80", "Mo -2.61 -0.03 2.29", "Mo 2.61 -0.03 -2.29", "Mo -2.58 -0.03 -3.13", "Mo 2.59 -0.03 3.13"]}, "in_the_perfect_crystal": {"nearest_atoms": "14 Mo at 2.76–3.10 Å", "ang_off_its_site": 0.0, "host_atoms_that_moved_over_0.3_bonds": 0, "Lowdin_charge_e": 1.17, "moment_added_to_the_cell_muB": 0.0, "atoms": ["Mg 0.00 0.00 0.00", "Mo 0.00 0.00 -2.76", "Mo 0.00 0.00 2.76", "Mo -2.60 0.00 -0.92", "Mo 2.60 0.00 0.92", "Mo -1.30 -2.25 0.92", "Mo 1.30 2.25 -0.92", "Mo 1.30 -2.25 -0.92", "Mo -1.30 2.25 0.92", "Mo 1.26 -2.19 1.79", "Mo -1.26 2.19 -1.79", "Mo -1.27 -2.19 -1.79", "Mo 2.53 0.00 -1.79", "Mo 1.27 2.19 1.79", "Mo -2.53 0.00 1.79"]}}, "run_times": ["PBEsol relaxation of the host alone in the dipole's cell, with a search for lower electronic states, in our DFT code (693 atoms): 229 s on one H100.", "a search of a defect's sites and shapes, with the learned potential PET-MAD, 2 runs (216 to 693 atoms): 90 to 95 s each on 16 vCPUs (AMD EPYC).", "PBEsol relaxation of the defect in the dipole's cell, with a search for lower electronic states, in our DFT code, 4 runs (693 atoms): 217 to 222 s each on one H200.", "PBEsol single point of the host alone in the dipole's cell, on a finer mesh, in our DFT code (693 atoms): 78 s on one H200.", "PBEsol single point of the defect in the dipole's cell, on a finer mesh, in our DFT code (693 atoms): 89 s on one H200.", "r²SCAN single point of the defect in the dipole's cell, with a search for lower electronic states, in our DFT code (693 atoms): 345 s on one H200.", "r²SCAN single point of the host alone in the dipole's cell, with a search for lower electronic states, in our DFT code (693 atoms): 332 s on one H200.", "RPBE single point of the defect in the dipole's cell, with a search for lower electronic states, in our DFT code (693 atoms): 188 s on one H200.", "RPBE single point of the host alone in the dipole's cell, with a search for lower electronic states, in our DFT code (693 atoms): 180 s on one H200.", "PBEsol relaxation of the host alone in the perfect supercell, with a search for lower electronic states, in our DFT code (216 atoms): 694 s on 16 vCPUs (AMD EPYC).", "PBEsol relaxation of the defect in the perfect supercell, with a search for lower electronic states, in our DFT code (216 atoms): 736 s on 16 vCPUs (AMD EPYC).", "PBEsol single point of the host alone in the perfect supercell, on a finer mesh, in our DFT code (216 atoms): 24 s on one H100.", "PBEsol single point of the defect in the perfect supercell, on a finer mesh, in our DFT code (216 atoms): 26 s on one H200.", "r²SCAN single point of the defect in the perfect supercell, with a search for lower electronic states, in our DFT code (216 atoms): 1,346 s on 16 vCPUs (AMD EPYC).", "r²SCAN single point of the host alone in the perfect supercell, with a search for lower electronic states, in our DFT code (216 atoms): 1,395 s on 16 vCPUs (AMD EPYC).", "RPBE single point of the defect in the perfect supercell, with a search for lower electronic states, in our DFT code (216 atoms): 722 s on 16 vCPUs (AMD EPYC).", "RPBE single point of the host alone in the perfect supercell, with a search for lower electronic states, in our DFT code (216 atoms): 748 s on 16 vCPUs (AMD EPYC)."]}